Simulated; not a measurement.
{"property": "local vibrational modes of a defect", "host": "rock-salt MgO", "formula": "MgO", "defect": "B on a site of Mg paired with F on a site of O", "symbol": "B_Mg–F_O", "charge": "0", "space_group_of_the_host": "Fm-3m", "series": ["Local modes of B on a site of Mg paired with another defect, in rock-salt MgO", "Local modes of B_Mg–F_O in rock-salt MgO, by charge", "Local modes of B_Mg–F_O(0) across hosts"], "method": "Every value is calculated by DFT, and not measured, in the plane-wave PAW program VASP 6.6.1, and is in the meta-GGA r²SCAN unless it's under another method's name. The cell has 78 sites, on the lattice of r²SCAN in our DFT code, with one mean-value k-point, a cutoff of 500 eV and the PAW files B_GW, F_GW_new, Mg and O_GW_new. Each run began with a rough one in PBEsol. The form and spin that it starts from were the lowest at this charge in HSE06, in a search of many sites, shapes and spins in our DFT code, on an earlier build, in which this charge is stable for some Fermi levels. That leaves out states whose carrier spreads into the host's bands. Such a search misses a lower form in about 4% of cases. r²SCAN relaxed that start, and moved each light atom (B#1 and F#2) by ±0.02 Å along three axes. The other force constants began as the perfect supercell's in r²SCAN, with guessed springs for new bonds. Those that a local mode needs were then calculated, by further moves along it, until at least 95% of it lay along calculated moves. That analysis is by our own code. To compare methods, the screened hybrid HSE06 and the GGAs PBEsol and RPBE were each set to relax the defect in that cell, and to move it there along the highest of those modes, up to three (only the highest of a degenerate set), allowing for a small change in their shape. All keep that one lattice. Each method's own would change its values. There is no dispersion term, spin–orbit coupling, temperature or zero-point expansion of the lattice.", "lab_check": "For modes of heavier atoms, r²SCAN passed a check against 45 measured lines in semiconductors, with none in an oxide. It found no mode for one. Its harmonic values of the rest were 2.0% off on average and 9% at worst, and its changes between defects in one host were 8% off, with the right sign in 269 of the 270 that were over 3%. HSE06 was about 2% off, and PBEsol and RPBE 3 to 4% too low. Over both H and heavier atoms, 45 isotope shifts were 4.6% off. Most of the measured lines were read in abstracts, reviews and tables, and no mode in a gap of the host's bands was among them.", "known_error": "In 95 defects in oxides, nitrides and other crystals with wide gaps, a cell of about twice this size changed local modes by 0.5% on average and 2.6% at most, but for one that relaxed otherwise. A 2×2×2 k-mesh changed those of about 120 defects by 0.2% on average and 3% at most. Harder PAW files at 950 eV changed 115 defects' modes by 0.5% on average and 7% at most. Moving every atom changed three defects' by at most 0.2%. A mode near a band's edge can count as local in one cell and not in another, and one can be missed if it's weakly localised, above all in a gap, or if it lies mostly on a displaced neighbour. Under 1,000 cm⁻¹ HSE06's values, which come from its forces, are now and then rough. ", "definitions": "A local mode here lies outside the perfect crystal's phonon bands (over 1% above their top, or in a gap and 2.5% clear of them), and has at least 30% of its kinetic energy on the light atoms and their neighbours. The defect's other atoms may have modes of their own, which are given apart, and only where they were calculated and lie over 2% above the bands. The point group is that of the atoms within about 3 Å of the defect, to 0.05 Å. Modes that it makes degenerate are given as one, at their mean, since the cell's shape and its k-points can split them, and can lower the point group too. Wavenumbers are harmonic unless they're called anharmonic, and are for each element's commonest isotope. Whether a mode shows in infrared absorption or Raman scattering isn't calculated. A light atom's force constants and own wavenumbers are with every other atom held, along its three principal axes, and aren't lines of a spectrum. Its quartiles are those of the wavenumbers among which its kinetic energy along that axis is shared once all atoms move. Inside the host's bands these are rough, since they rest mostly on the perfect crystal's force constants, and are no sharp lines. A small v is a vacancy.", "structure_in_r²SCAN": {"shape": "One B lies between the sites, with 2 O at 1.47 Å and 3 Mg at 2.30 to 2.36 Å. One F lies 0.62 Å from a 6-fold site of O, with 3 Mg at 1.85 to 1.98 Å. A 6-fold site of Mg is empty, 1.03 Å from the B and 2.62 Å from the F. Those two atoms are 2.58 Å apart.", "point_group": "Cs", "atoms_Å": {"B#1": "0.000 0.000 0.000", "F#2": "-0.933 0.969 -2.203", "O#3": "-0.457 -1.292 0.518", "O#4": "1.294 0.468 0.511", "Mg#5": "-0.686 0.708 -4.020", "Mg#6": "-0.681 2.846 -1.664", "Mg#7": "-2.817 0.699 -1.657", "Mg#8": "1.597 -1.584 0.467", "Mg#9": "-0.636 -1.421 -1.772", "Mg#10": "1.421 0.650 -1.772"}, "largest_force_left_eV/Å": 0.005}, "electrons_in_r²SCAN": {"net_spin_μB": 0, "least_gap_within_one_spin_at_the_k_point_eV": 3.03, "energies_of_other_net_spins_above_it_unrelaxed_eV": {"2 μB": 1.58}}, "top_of_the_host's_phonon_bands_in_r²SCAN": "703 cm⁻¹, from the force constants of a perfect cell of 160 sites. Those lack the long-range field of the longest longitudinal optical waves, which may lie higher, or in a gap. Without that field a gap among the optical bands can also close, and a mode in it then isn't listed.", "local_modes": [{"r²SCAN_wavenumber_cm⁻¹": 968, "degeneracy": 1, "lies": "38% above the host's phonon bands", "shares_of_its_kinetic_energy": {"B#1": 0.69, "O#3": 0.15, "O#4": 0.13}, "moves_for_a_longest_of_1": {"B#1": "-0.45 0.48 -0.75", "O#3": "-0.01 -0.29 0.25", "O#4": "0.28 0.00 0.24", "Mg#8": "0.05 -0.04 -0.01"}, "changes_of_bonds_with_those_moves": {"B#1–O#3": 0.9, "B#1–O#4": 0.83, "B#1–Mg#8": 0.86, "B#1–Mg#9": -0.43, "B#1–Mg#10": -0.47}, "direction_of_B#1's_move": "14° from a ⟨111⟩ direction", "isotopes_in_r²SCAN": [{"change": "¹⁰B in place of ¹¹B at B#1", "wavenumber_cm⁻¹": 1001, "shift_cm⁻¹": 32.9}], "by_method_cm⁻¹": {"r²SCAN": 968, "HSE06": 999, "PBEsol": 929, "RPBE": 922}, "methods'_range_as_%_of_their_mean": 8.1}, {"r²SCAN_wavenumber_cm⁻¹": 831, "degeneracy": 1, "lies": "18% above the host's phonon bands", "motion": "B#1 moves to and fro between O#3 and O#4, lengthening one distance as it shortens the other: an asymmetric stretch.", "shares_of_its_kinetic_energy": {"B#1": 0.51, "O#4": 0.16, "O#3": 0.15, "Mg#8": 0.02}, "moves_for_a_longest_of_1": {"B#1": "-0.72 -0.69 -0.02", "O#3": "0.16 0.36 -0.23", "O#4": "0.37 0.16 0.25", "Mg#8": "-0.10 -0.10 0.00", "Mg#9": "0.01 0.01 0.10", "Mg#10": "0.01 0.01 -0.10"}, "changes_of_bonds_with_those_moves": {"B#1–O#3": -1.28, "B#1–O#4": 1.32, "B#1–Mg#9": -0.71, "B#1–Mg#10": 0.69}, "direction_of_B#1's_move": "2° from a ⟨110⟩ direction", "isotopes_in_r²SCAN": [{"change": "¹⁰B in place of ¹¹B at B#1", "wavenumber_cm⁻¹": 852, "shift_cm⁻¹": 21.1}], "by_method_cm⁻¹": {"r²SCAN": 831, "HSE06": 891, "PBEsol": 843, "RPBE": 811}, "methods'_range_as_%_of_their_mean": 9.4}], "light_atoms_in_r²SCAN": [{"atom": "B#1", "neighbours_Å": {"O#3": 1.465, "O#4": 1.468, "Mg#8": 2.297, "Mg#9": 2.358, "Mg#10": 2.362}, "principal_axes": [{"axis": "-0.46 0.47 -0.75", "force_constant_eV/Å²": 28.6, "own_wavenumber_cm⁻¹": 841, "quartiles_cm⁻¹": [590, 970, 970]}, {"axis": "0.71 0.70 0.01", "force_constant_eV/Å²": 16.6, "own_wavenumber_cm⁻¹": 640, "quartiles_cm⁻¹": [240, 830, 830]}, {"axis": "-0.53 0.53 0.66", "force_constant_eV/Å²": 7.81, "own_wavenumber_cm⁻¹": 439, "quartiles_cm⁻¹": [330, 470, 540]}]}, {"atom": "F#2", "neighbours_Å": {"Mg#5": 1.852, "Mg#6": 1.969, "Mg#7": 1.98}, "principal_axes": [{"axis": "-0.01 0.01 1.00", "force_constant_eV/Å²": 17.3, "own_wavenumber_cm⁻¹": 498, "quartiles_cm⁻¹": [300, 560, 610]}, {"axis": "0.39 0.92 -0.01", "force_constant_eV/Å²": 7.76, "own_wavenumber_cm⁻¹": 333, "quartiles_cm⁻¹": [200, 290, 410]}, {"axis": "0.92 -0.39 0.01", "force_constant_eV/Å²": 7.1, "own_wavenumber_cm⁻¹": 319, "quartiles_cm⁻¹": [160, 250, 370]}]}], "bonds_by_method_Å": {"mean from B#1 to O#3 and O#4": {"r²SCAN": 1.466, "HSE06": 1.452, "PBEsol": 1.466, "RPBE": 1.479}, "F#2–Mg#5": {"r²SCAN": 1.852, "HSE06": 1.855, "PBEsol": 1.857, "RPBE": 1.862}}, "host_crystal": {"primitive_cell_Å": ["2.1019 -2.1019 0.0000", "-2.1019 0.0000 -2.1019", "2.1019 2.1019 0.0000"], "supercell_matrices": {"78 sites": [[-1, 3, 1], [1, 3, 4], [4, 3, 2]]}}, "run_times": ["r²SCAN relaxation, force constants and local modes, in VASP, in the small cell (78 atoms): 2,627 s on 16 vCPUs (AMD EPYC).", "HSE06 relaxation and displacements, in VASP, in the small cell (78 atoms): 1,317 s on 32 vCPUs (AMD EPYC).", "PBEsol relaxation and displacements, in VASP, in the small cell (78 atoms): 234 s on 16 vCPUs (Intel Xeon).", "RPBE relaxation and displacements, in VASP, in the small cell (78 atoms): 357 s on 16 vCPUs (Intel Xeon).", "r²SCAN single point at another spin, in VASP, in the small cell (78 atoms): 130 s on 16 vCPUs (AMD EPYC)."]}